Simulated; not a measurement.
{"material": "Cu2TiAl", "structure_type": "Heusler", "space_group": "Fm-3m (225)", "method": "Plane-wave PAW DFT, on a perfect, fully ordered crystal. r²SCAN, PBEsol and RPBE each relaxed it at 0 K within its space group, and searched its primitive cell for a lower electronic or magnetic state. Each keeps its own lattice. The main method is r²SCAN, whose lattice and moments any further method takes, with no such search. Spin–orbit coupling is left out unless it's named. The values are thermal means at 295 K over the interpolated bands' Fermi surface, of both spins. ρλ is the resistivity times the mean free path if every state has the same path, and at equal specularity and reflection a lower one usually means that walls and grain boundaries cost less. Its mean is that of the mean conductivity. The ballistic conductance is per area of the named plane. Sheets are counted in the double-zone scheme where the space group sticks bands together. These values have no lab check of their own.", "conventional_cell_by_method": {"r²SCAN": {"a_A": 5.9806}, "PBEsol": {"a_A": 5.9572}, "RPBE": {"a_A": 6.0898}}, "primitive_cell_in_r²SCAN": {"vectors_A": [[0.0, 2.9903, 2.9903], [2.9903, 0.0, 2.9903], [2.9903, 2.9903, 0.0]], "fractional_sites": [["Ti", 0.5, 0.5, 0.5], ["Al", 0.0, 0.0, 0.0], ["Cu", 0.25, 0.25, 0.25], ["Cu", 0.75, 0.75, 0.75]]}, "by_method": {"r²SCAN": {"rho_lambda_1e-16_ohm_m2": 11.5, "ballistic_conductance_1e15_S_m2": {"(001)": 0.604, "(110)": 0.645, "(111)": 0.69, "mean over all planes": 0.653}, "area_of_both_spins_per_A2": 26.6, "mean_speed_1e5_m_s": 5.52, "states_per_eV_and_atom": 0.401}, "PBEsol": {"rho_lambda_1e-16_ohm_m2": 11.4, "ballistic_conductance_1e15_S_m2": {"(001)": 0.613, "(110)": 0.654, "(111)": 0.697, "mean over all planes": 0.661}, "area_of_both_spins_per_A2": 26.9, "mean_speed_1e5_m_s": 5.2, "states_per_eV_and_atom": 0.427}, "RPBE": {"rho_lambda_1e-16_ohm_m2": 11.8, "ballistic_conductance_1e15_S_m2": {"(001)": 0.588, "(110)": 0.627, "(111)": 0.669, "mean over all planes": 0.633}, "area_of_both_spins_per_A2": 25.8, "mean_speed_1e5_m_s": 4.98, "states_per_eV_and_atom": 0.457}, "r²SCAN with spin–orbit coupling": {"rho_lambda_1e-16_ohm_m2": 11.5, "ballistic_conductance_1e15_S_m2": {"(001)": 0.604, "(110)": 0.646, "(111)": 0.691, "mean over all planes": 0.654}, "area_of_both_spins_per_A2": 26.6, "mean_speed_1e5_m_s": 5.52, "states_per_eV_and_atom": 0.402}, "LAK": {"rho_lambda_1e-16_ohm_m2": 11.5, "ballistic_conductance_1e15_S_m2": {"(001)": 0.599, "(110)": 0.642, "(111)": 0.687, "mean over all planes": 0.65}, "area_of_both_spins_per_A2": 26.5, "mean_speed_1e5_m_s": 5.63, "states_per_eV_and_atom": 0.391}, "TASK": {"rho_lambda_1e-16_ohm_m2": 11.5, "ballistic_conductance_1e15_S_m2": {"(001)": 0.602, "(110)": 0.644, "(111)": 0.69, "mean over all planes": 0.653}, "area_of_both_spins_per_A2": 26.6, "mean_speed_1e5_m_s": 5.84, "states_per_eV_and_atom": 0.379}, "HSE06": {"rho_lambda_1e-16_ohm_m2": 11.5, "ballistic_conductance_1e15_S_m2": {"(001)": 0.601, "(110)": 0.643, "(111)": 0.687, "mean over all planes": 0.651}, "area_of_both_spins_per_A2": 26.5, "mean_speed_1e5_m_s": 6.78, "states_per_eV_and_atom": 0.325}}, "mean_rho_lambda": {"range_across_methods_as_percent_of_their_mean": 4.2, "over_copper's_in_the_same_functional": {"r²SCAN": 1.75, "PBEsol": 1.74, "RPBE": 1.71, "r²SCAN with spin–orbit coupling": 1.74, "LAK": 1.75, "TASK": 1.75, "HSE06": 1.75}}, "sheets_in_r²SCAN_at_0_K_with_at_least_1_percent_of_the_area": [{"copies": 1, "form": "open", "percent_of_the_area": 100.0, "mean_speed_1e5_m_s": 5.51}], "percent_of_the_projected_states_within_0.1_eV_of_the_Fermi_level_in_r²SCAN": {"Ti s": 3, "Ti p": 1, "Ti d": 64, "Al p": 11, "Cu s": 3, "Cu p": 5, "Cu d": 13}, "run_times": ["r²SCAN relaxation of the crystal, with a search for lower electronic states, in the DFT code (4 atoms): 24 s on 32 vCPUs (AMD EPYC).", "PBEsol relaxation of the crystal, with a search for lower electronic states, in the DFT code (4 atoms): 15 s on 32 vCPUs (AMD EPYC).", "RPBE relaxation of the crystal, with a search for lower electronic states, in the DFT code (4 atoms): 17 s on 32 vCPUs (AMD EPYC).", "r²SCAN Fermi surface, in the DFT code (4 atoms): 14 s on 16 vCPUs (AMD EPYC).", "PBEsol Fermi surface, in the DFT code (4 atoms): 11 s on 16 vCPUs (AMD EPYC).", "RPBE Fermi surface, in the DFT code (4 atoms): 9 s on 16 vCPUs (AMD EPYC).", "r²SCAN with spin–orbit coupling Fermi surface, in the DFT code (4 atoms): 20 s on 16 vCPUs (AMD EPYC).", "LAK Fermi surface, in the DFT code (4 atoms): 11 s on 16 vCPUs (AMD EPYC).", "TASK Fermi surface, in the DFT code (4 atoms): 10 s on 16 vCPUs (AMD EPYC).", "HSE06 Fermi surface, in the DFT code (4 atoms): 14 s on 16 vCPUs (AMD EPYC)."]}